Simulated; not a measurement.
{"series": "Adsorption of compounds of Mo on bare β-Ga₂O₃(010)", "what_changes": "the ligands", "about": "These values are gathered from the members' own records, and the series may have further members that aren't given here. A pair of members is compared in the methods that have both. The methods disagree on it if two put it in opposite orders, each by more than any stated margin, and it's otherwise too close to tell if one is within that margin. Signs are counted likewise. A percentage is null where the mean size is within the margin. Agreement between methods doesn't show that they're right.", "quantities": [{"quantity": "adsorption energy, in eV", "methods_and_checks": ["Plane-wave PAW DFT, with one adsorbate in a periodic slab's cell. A learned potential proposed the poses, r²SCAN+rVV10 relaxed the best, and the other functionals took its lowest structure, which they relaxed again on metals and left as it was elsewhere, so another form may be lower in them. Each value is for the lowest structure found in which the adsorbate stays whole, counted from the clean slab and the free adsorbate, and is negative for binding. A member that reacted in every start, or in effect in its lowest structure, is missing. Reactions weren't searched for and no barrier was calculated, so a member with no remark on a lower product may be only metastable too. Members can also differ in their cell, as each one's coverage shows, and unlike surfaces in their slab's thickness and in how fully they're ended."], "members": [{"member": "MoO2Cl2", "note": "0.7 per nm²; Mo bonded to the surface's O at 1.88 Å; counted from a metastable form of the clean slab; the search also met a lower product of a reaction, at -4.30 eV in r²SCAN+rVV10; its class is unchecked against measurements", "r²SCAN+rVV10": -3.33, "rev-vdW-DF2": -2.76, "RPBE-D3": -2.39, "HSE06-D3": -3.26, "ωB97M-V": -3.24}, {"member": "MoCl5", "note": "0.7 per nm²; Mo bonded to the surface's O at 1.80 Å, with 1 Mo–Cl bond much stretched, with 1 Ga–O bond of the slab opened; counted from a metastable form of the clean slab; the search also met a lower product of a reaction, at -5.27 eV in r²SCAN+rVV10; its class is unchecked against measurements; its own record has a doubt", "r²SCAN+rVV10": -3.86, "rev-vdW-DF2": -3.27, "RPBE-D3": -3.29, "HSE06-D3": -4.02}, {"member": "MoF6", "note": "0.7 per nm²; Mo bonded to the surface's O at 1.73 Å, with 1 Mo–F bond much stretched, with 2 Ga–O bonds of the slab opened; counted from a metastable form of the clean slab; the search also met a lower product of a reaction, at -5.08 eV in r²SCAN+rVV10; its class is unchecked against measurements; its own record has a doubt", "r²SCAN+rVV10": -3.11, "rev-vdW-DF2": -2.32, "RPBE-D3": -2.02, "HSE06-D3": -2.97, "ωB97M-V": -3.14}, {"member": "Mo(CO)6", "note": "0.7 per nm²; C bonded to the surface's O at 1.34 Å; counted from a metastable form of the clean slab; its class is unchecked against measurements", "r²SCAN+rVV10": -1.72, "rev-vdW-DF2": -1.16, "RPBE-D3": -0.69, "HSE06-D3": -1.67, "ωB97M-V": -1.71}], "agreement": {"margin": 0.05, "all methods": {"on_each_member's_sign": {"agree": 4, "disagree": 0}, "on_each_pair's_order": {"agree": 6, "disagree": 0}}, "rev-vdW-DF2 against r²SCAN+rVV10": {"on_each_member's_sign": {"agree": 4, "disagree": 0}, "on_each_pair's_order": {"agree": 6, "disagree": 0}, "mean_difference": 0.628, "mean_absolute_difference_as_percent_of_the_mean_size": 20.9, "mean_absolute_difference_in_changes_between_members_as_percent_of_their_mean_size": 10.7}, "RPBE-D3 against r²SCAN+rVV10": {"on_each_member's_sign": {"agree": 4, "disagree": 0}, "on_each_pair's_order": {"agree": 6, "disagree": 0}, "mean_difference": 0.907, "mean_absolute_difference_as_percent_of_the_mean_size": 30.2, "mean_absolute_difference_in_changes_between_members_as_percent_of_their_mean_size": 24.8}, "HSE06-D3 against r²SCAN+rVV10": {"on_each_member's_sign": {"agree": 4, "disagree": 0}, "on_each_pair's_order": {"agree": 6, "disagree": 0}, "mean_difference": 0.025, "mean_absolute_difference_as_percent_of_the_mean_size": 3.5, "mean_absolute_difference_in_changes_between_members_as_percent_of_their_mean_size": 13.9}, "ωB97M-V against r²SCAN+rVV10": {"on_each_member's_sign": {"agree": 3, "disagree": 0}, "on_each_pair's_order": {"agree": 3, "disagree": 0}, "mean_difference": 0.0233, "mean_absolute_difference_as_percent_of_the_mean_size": 1.6, "mean_absolute_difference_in_changes_between_members_as_percent_of_their_mean_size": 7.5}}}]}